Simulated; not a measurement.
{"subject": "Diffusion of S along the Σ3 (112)[1-10] symmetric tilt boundary of Mo (bcc)", "series": ["Solutes and the host's own atoms diffusing along the Σ3 (112)[1-10] symmetric tilt boundary of Mo (bcc), in which the moving element changes", "Diffusion of S along grain boundaries of Mo (bcc), in which the boundary changes", "Diffusion of S along the Σ3 (112)[1-10] symmetric tilt boundary of metals, in which the host changes"], "method": "Plane-wave PAW r²SCAN, at a cutoff of 450 eV, with no spin–orbit coupling, zero-point energy, tunnelling or entropy. The periodic cell has 120 sites and one defect, 8.9 Å from its images. Its size is fixed, as are the atoms at its second boundary, 12.9 Å away. The perfect crystal's cell has 128 sites, and meshes that are about as dense. A learned potential proposed the defect's forms and the hops between them, some of several atoms at once, within about 4.5 Å of the boundary. An optimiser of ours then relaxed on r²SCAN's forces the forms that might be lowest, and the forms and saddles of the lowest routes, aiming at 0.03 eV/Å, on 6 k-points and with a Gaussian smearing of 0.25 eV. Those runs had no spin. Hops in which atoms pass from site to site in a ring round the cell were left out. Each relaxed hop was traced from end to end, in steps that move no atom by more than about 1 Å, so a short one may have no points but its ends and its top. No frequencies were calculated. Each energy is a single point on 30 k-points, with a search for lower electronic states, extrapolated from a smearing of 0.15 eV. There the program solves a few k-points and interpolates to the rest, and the search's trials take a coarser mesh. The other methods are such single points on r²SCAN's deciding structures, on 30 k-points, scaled to their own volume of Mo: PBEsol (300 eV, lengths × 0.9932) and RPBE (300 eV, lengths × 1.008). Lengths, charges and moments are r²SCAN's. A route is a chain of hops that carries S on without end, at least partly along the named direction, and its migration barrier is its highest point over that defect's lowest form. A guest and its vacancy or extra atom travel together, within about half the cell's width, so routes on which they part are left out. Each activation energy counts from the lowest state in its own cell, so where the boundary binds the mover it can have a higher one than the crystal and still carry more. An activation energy adds the cost of forming that defect from the lowest state of S in the same cell, with the host's atoms taken from or given to the perfect crystal.", "known_errors": "In random cases without a gap, a second search, twice as hard and on another potential, changed the easiest direction's value by 0.03 eV on average (2% of the mean value), and by over 0.1 eV in 4 of 32, and the other direction's by 0.02 eV on average (1% of the mean value), and by over 0.1 eV in 3 of 32. In tests, mostly of metals' grain boundaries, a new search in a cell of about twice the area changed the easiest direction's value by 0.15 eV on average (8% of the mean value), and by over 0.1 eV in 7 of 12, and the other direction's by 0.13 eV on average (6% of the mean value), and by over 0.1 eV in 3 of 11. One ordered boundary or interface at 0 K isn't a real one, which is more disordered and has many routes.", "lab_check": "This sort missed its lab check, of activation energies in metals. Differences between guests in one metal were off by 0.41 eV, or 148% of their measured size. Differences between metals' self-diffusion were off by 0.50 eV, or 54% of their measured size. Most guests' measurements are of the triple product, which includes segregation, and were compared with the route's top over the guest in the perfect crystal. The median of three of our higher-energy boundaries stood for a polycrystal. Each was taken in its easiest direction, though a real polycrystal needs the harder ones too.", "clean_boundary": {"method": "r²SCAN", "crystal": "bcc", "sigma": 3, "disorientation_deg": 60.0, "energy_J_m2": 0.627, "excess_volume_A": 0.07, "work_of_separation_J_m2": 5.64, "roomiest_hole_radius_A": 1.95, "roomiest_hole_radius_in_the_bulk_A": 1.76, "repeat_in_coincidence_cells": 1, "found_by": "A search of 3,682 trials on interatomic potentials, ranked by the learned PET-MAD, varied the grains' slide, the boundary's number of atoms and its repeat, at the crystal's composition. r²SCAN relaxed the lowest candidates, and this is the lowest of those that ended soundly, or the simplest that ties with it."}, "doubts": ["Some of these results are doubtful; see the notes after them."], "in_the_perfect_crystal": [{"defect": "S on a site", "searched": {"PET-MAD": {"starts": 5, "forms": 1}, "r²SCAN": {"forms": 1}}, "forms": [{"form": "A", "S": {"neighbours_A": {"Mo": [2.55, 2.57, 2.59, 2.61, 2.82, 2.85, 2.87, 2.9, 2.97, 3.16, 3.17]}, "next_atom_beyond_those_A": 3.2, "Voronoi_volume_A3": 15.5, "from_the_nearest_Mo_site_A": 0.23, "Bader_charge_e": -1.05}, "over_the_lowest_form_eV": {"r²SCAN": 0.0}}], "lowest_form_over_the_lowest_state_of_S_here_eV": {"r²SCAN": 0.0, "PBEsol": 0.0, "RPBE": 0.0}}, {"defect": "S in place of Mo, with one Mo vacancy", "not_calculated": "The learned potential put this defect's forms, and any routes that it found, over 1 eV above another's."}, {"defect": "S as an interstitial, or on a site beside an interstitial Mo atom", "searched": {"PET-MAD": {"starts": 35, "forms": 1, "paths": 18}, "r²SCAN": {"forms": 1, "paths": 1}}, "forms": [{"form": "A", "S": {"neighbours_A": {"Mo": [2.14, 2.14, 2.3, 2.3, 2.3, 2.3]}, "next_atom_beyond_those_A": 3.56, "Voronoi_volume_A3": 11.3, "from_the_nearest_Mo_site_A": 1.57, "Bader_charge_e": -1.26}, "over_the_lowest_form_eV": {"r²SCAN": 0.0}}], "lowest_form_over_the_lowest_state_of_S_here_eV": {"r²SCAN": 2.59, "PBEsol": 2.84, "RPBE": 2.5}, "main_hops": [{"hop": 1, "between_forms": ["A", "A"], "atoms_that_move_A": [["S", 1.58]], "S_at_the_top": {"neighbours_A": {"Mo": [2.15, 2.15, 2.18, 2.23]}, "next_atom_beyond_those_A": 2.58, "Voronoi_volume_A3": 12.0, "Bader_charge_e": -1.17}, "top_over_its_two_ends_eV": {"r²SCAN": [0.31, 0.31]}, "top_over_the_lowest_form_eV": {"r²SCAN": 0.31}}], "lowest_route_in_any_direction": {"hops_in_a_repeat": 2, "repeat_A": 3.15, "highest_hop": 1, "migration_barrier_eV": {"r²SCAN": 0.31, "PBEsol": 0.27, "RPBE": 0.25}}}], "at_the_boundary": [{"defect": "S on a site", "searched": {"PET-MAD": {"starts": 20, "forms": 6}, "r²SCAN": {"forms": 1}}, "forms": [{"form": "A", "S": {"height_A": 1.51, "neighbours_A": {"Mo": [2.54, 2.54, 2.56, 2.57, 2.71, 2.86, 2.87, 2.88, 2.97, 3.18, 3.19, 3.25, 3.26]}, "next_atom_beyond_those_A": 3.9, "Voronoi_volume_A3": 15.3, "from_the_nearest_Mo_site_A": 0.19, "Bader_charge_e": -1.08}, "over_the_lowest_form_eV": {"r²SCAN": 0.0}}], "lowest_form_over_the_lowest_state_of_S_here_eV": {"r²SCAN": 0.0, "PBEsol": 0.0, "RPBE": 0.0}}, {"defect": "S in place of Mo, with one Mo vacancy", "not_calculated": "The learned potential put this defect's forms, and any routes that it found, over 1 eV above another's."}, {"defect": "S as an interstitial, or on a site beside an interstitial Mo atom", "searched": {"PET-MAD": {"starts": 133, "forms": 28, "paths": 1116}, "r²SCAN": {"forms": 9, "paths": 21, "further_tops_looked_at": 32}}, "forms": [{"form": "A", "S": {"height_A": 0.0, "neighbours_A": {"Mo": [2.19, 2.22, 2.22, 2.34, 2.34, 2.5]}, "next_atom_beyond_those_A": 2.99, "Voronoi_volume_A3": 11.7, "from_the_nearest_Mo_site_A": 1.64, "Bader_charge_e": -1.28}, "over_the_lowest_form_eV": {"r²SCAN": 0.0}}, {"form": "B", "S": {"height_A": 3.84, "neighbours_A": {"Mo": [2.19, 2.22, 2.22, 2.34, 2.34, 2.5]}, "next_atom_beyond_those_A": 2.99, "Voronoi_volume_A3": 11.7, "from_the_nearest_Mo_site_A": 1.44, "Bader_charge_e": -1.28}, "host_atoms_well_off_their_sites": 12, "over_the_lowest_form_eV": {"r²SCAN": 0.13}}, {"form": "C", "S": {"height_A": 1.27, "neighbours_A": {"Mo": [2.19, 2.19, 2.25, 2.28, 2.42, 2.5]}, "next_atom_beyond_those_A": 2.98, "Voronoi_volume_A3": 11.7, "from_the_nearest_Mo_site_A": 1.52, "Bader_charge_e": -1.27}, "over_the_lowest_form_eV": {"r²SCAN": 0.96}}, {"form": "D", "S": {"height_A": 1.77, "neighbours_A": {"Mo": [2.2, 2.24, 2.25, 2.32, 2.34, 2.46]}, "next_atom_beyond_those_A": 3.25, "Voronoi_volume_A3": 12.4, "from_the_nearest_Mo_site_A": 1.21, "Bader_charge_e": -1.21}, "host_atoms_well_off_their_sites": 1, "over_the_lowest_form_eV": {"r²SCAN": 1.04}}], "lowest_form_over_the_lowest_state_of_S_here_eV": {"r²SCAN": 0.93, "PBEsol": 1.07, "RPBE": 0.87}, "main_hops": [{"hop": 1, "between_forms": ["C", "C"], "atoms_that_move_A": [["S", 1.49]], "S_at_the_top": {"height_A": 1.48, "neighbours_A": {"Mo": [2.17, 2.25, 2.26, 2.33, 2.4, 2.61]}, "next_atom_beyond_those_A": 3.0, "Voronoi_volume_A3": 12.5, "Bader_charge_e": -1.21}, "top_over_its_two_ends_eV": {"r²SCAN": [0.4, 0.4]}, "top_over_the_lowest_form_eV": {"r²SCAN": 1.36}}, {"hop": 2, "between_forms": ["D", "C"], "atoms_that_move_A": [["S", 1.0]], "S_at_the_top": {"height_A": 1.67, "neighbours_A": {"Mo": [2.17, 2.18, 2.29, 2.3, 2.35, 2.5]}, "next_atom_beyond_those_A": 3.01, "Voronoi_volume_A3": 12.0, "Bader_charge_e": -1.24}, "top_over_its_two_ends_eV": {"r²SCAN": [0.33, 0.41]}, "top_over_the_lowest_form_eV": {"r²SCAN": 1.37}}, {"hop": 3, "between_forms": ["A", "C"], "atoms_that_move_A": [["S", 2.04], ["Mo", 0.93]], "S_at_the_top": {"height_A": 0.65, "neighbours_A": {"Mo": [2.15, 2.18, 2.21, 2.32, 2.42]}, "next_atom_beyond_those_A": 2.76, "Voronoi_volume_A3": 12.4, "Bader_charge_e": -1.18}, "top_over_its_two_ends_eV": {"r²SCAN": [1.42, 0.46]}, "top_over_the_lowest_form_eV": {"r²SCAN": 1.42}}, {"hop": 4, "between_forms": ["A", "D"], "atoms_that_move_A": [["S", 1.95], ["Mo", 1.05]], "S_at_the_top": {"height_A": 1.12, "neighbours_A": {"Mo": [2.18, 2.23, 2.24, 2.39]}, "next_atom_beyond_those_A": 2.72, "Voronoi_volume_A3": 13.2, "Bader_charge_e": -1.14}, "top_over_its_two_ends_eV": {"r²SCAN": [1.45, 0.41]}, "top_over_the_lowest_form_eV": {"r²SCAN": 1.45}}], "lowest_route_along_[1-10]": {"hops_in_a_repeat": 4, "repeat_A": {"[1-10]": 4.46, "[11-1]": 0.0}, "highest_hop": 2, "migration_barrier_eV": {"r²SCAN": 1.37, "PBEsol": 1.35, "RPBE": 1.28}}, "lowest_route_along_[11-1]": {"hops_in_a_repeat": 3, "repeat_A": {"[1-10]": 0.0, "[11-1]": 2.73}, "highest_hop": 4, "migration_barrier_eV": {"r²SCAN": 1.45, "PBEsol": 1.42, "RPBE": 1.35}}}], "result": {"in the perfect crystal": {"carried_in_r²SCAN_by": "S as an interstitial, or on a site beside an interstitial Mo atom", "activation_energy_eV": {"r²SCAN": 2.89, "PBEsol": 3.12, "RPBE": 2.75}}, "along [1-10]": {"carried_in_r²SCAN_by": "S as an interstitial, or on a site beside an interstitial Mo atom", "activation_energy_eV": {"r²SCAN": 2.3, "PBEsol": 2.42, "RPBE": 2.15}}, "along [11-1]": {"carried_in_r²SCAN_by": "S as an interstitial, or on a site beside an interstitial Mo atom", "activation_energy_eV": {"r²SCAN": 2.38, "PBEsol": 2.49, "RPBE": 2.23}}, "segregation_energy_eV_negative_if_bound": {"r²SCAN": -0.66, "PBEsol": -0.53, "RPBE": -0.54}, "easiest_top_over_the_lowest_state_in_the_perfect_crystal_eV": {"r²SCAN": 1.63, "PBEsol": 1.9, "RPBE": 1.61}, "easiest_direction_less_the_perfect_crystal_eV": {"r²SCAN": -0.59, "PBEsol": -0.69, "RPBE": -0.59}, "agreement": "The methods agree on the sign. In r²SCAN, PBEsol and RPBE the activation energy is lower along the boundary. They span 0.10 eV, or 14% of the largest.", "with_the_segregation_energy_counted": {"about": "That difference plus the segregation energy is the change in the activation energy of the flux of S, while it's dilute and in equilibrium with the perfect crystal. A strongly bound one soon fills its sites, and then gains less.", "easiest_direction_less_the_perfect_crystal_eV": {"r²SCAN": -1.26, "PBEsol": -1.22, "RPBE": -1.14}, "agreement": "The methods agree on the sign. In r²SCAN, PBEsol and RPBE that flux has a lower activation energy along the boundary. They span 0.12 eV, or 10% of the largest."}, "log10_rates": {"about": "The common logarithm of (kT/h) exp(−E/kT), per second, with that activation energy as E. The prefactor is assumed, and entropies and correlation are left out, so it may be off by a few powers of ten.", "at_100_C": {"easiest direction": {"r²SCAN": -18.2, "PBEsol": -19.8, "RPBE": -16.1, "spread": 3.7}, "perfect crystal": {"r²SCAN": -26.1, "PBEsol": -29.2, "RPBE": -24.3, "spread": 4.9}}, "at_400_C": {"easiest direction": {"r²SCAN": -4.1, "PBEsol": -5.0, "RPBE": -2.9, "spread": 2.1}, "perfect crystal": {"r²SCAN": -8.5, "PBEsol": -10.2, "RPBE": -7.4, "spread": 2.8}}}}, "structures": {"of": "S as an interstitial, or on a site beside an interstitial Mo atom, at the boundary, relaxed in r²SCAN", "cell_A": [[8.9117, 0.0, 0.0], [4.4559, 8.186, 0.0], [0.0, 0.0, 25.8702]], "boundary_at_z_A": 12.94, "symbols": "Mo Mo Mo Mo Mo Mo Mo Mo Mo Mo Mo Mo Mo Mo Mo Mo Mo Mo Mo Mo Mo Mo Mo Mo Mo Mo Mo Mo Mo Mo Mo Mo Mo Mo Mo Mo Mo Mo Mo Mo Mo Mo Mo Mo Mo Mo Mo Mo Mo Mo Mo Mo Mo Mo Mo Mo Mo Mo Mo Mo Mo Mo Mo Mo Mo Mo Mo Mo Mo Mo Mo Mo Mo Mo Mo Mo Mo Mo Mo Mo Mo Mo Mo Mo Mo Mo Mo Mo Mo Mo Mo Mo Mo Mo Mo Mo Mo Mo Mo Mo Mo Mo Mo Mo Mo Mo Mo Mo Mo Mo Mo Mo Mo Mo Mo Mo Mo Mo Mo Mo S", "lowest_form_A": [[2.23, 0.47, 0.0], [0.0, 2.27, 1.36], [0.0, 2.27, 24.51], [6.68, 0.47, 0.0], [4.46, 2.27, 1.36], [4.46, 2.27, 24.51], [6.68, 3.2, 0.0], [4.46, 5.0, 1.36], [4.46, 5.0, 24.51], [6.68, 5.92, 0.0], [4.46, 7.73, 1.36], [4.46, 7.73, 24.51], [11.14, 3.2, 0.0], [8.91, 5.0, 1.36], [8.91, 5.0, 24.51], [11.14, 5.92, 0.0], [8.91, 7.73, 1.36], [8.91, 7.73, 24.51], [2.23, 1.37, 2.6], [-0.0, 0.44, 3.88], [2.22, 2.26, 5.16], [0.0, 1.36, 6.44], [2.22, 0.45, 7.74], [-0.01, 2.28, 9.0], [2.22, 1.36, 10.3], [-0.01, 0.47, 11.55], [-0.01, 0.46, 14.32], [2.21, 1.36, 15.57], [-0.01, 2.27, 16.88], [2.22, 0.45, 18.14], [0.0, 1.36, 19.43], [2.22, 2.26, 20.71], [-0.0, 0.44, 21.99], [2.23, 1.37, 23.27], [6.68, 1.37, 2.6], [4.45, 0.45, 3.88], [6.68, 2.26, 5.15], [4.45, 1.36, 6.43], [6.69, 0.45, 7.71], [4.44, 2.26, 9.0], [6.7, 1.36, 10.26], [4.62, 0.28, 11.37], [6.64, 2.23, 12.94], [4.62, 0.28, 14.5], [6.7, 1.36, 15.62], [4.44, 2.26, 16.87], [6.68, 0.44, 18.16], [4.45, 1.36, 19.44], [6.68, 2.26, 20.72], [4.45, 0.44, 21.99], [6.68, 1.37, 23.27], [6.68, 4.1, 2.6], [4.45, 3.17, 3.88], [6.68, 4.99, 5.15], [4.45, 4.08, 6.44], [6.68, 3.18, 7.72], [4.46, 5.01, 8.99], [6.65, 4.1, 10.27], [4.42, 3.28, 11.5], [6.62, 5.0, 12.94], [4.42, 3.27, 14.38], [6.64, 4.1, 15.6], [4.46, 5.0, 16.88], [6.68, 3.18, 18.15], [4.45, 4.08, 19.43], [6.68, 4.99, 20.72], [4.45, 3.17, 21.99], [6.68, 4.1, 23.27], [6.68, 6.83, 2.6], [4.45, 5.9, 3.88], [6.68, 7.72, 5.15], [4.46, 6.82, 6.44], [6.68, 5.91, 7.72], [4.46, 7.73, 9.01], [6.68, 6.82, 10.3], [4.45, 5.95, 11.56], [6.68, 7.75, 12.94], [4.45, 5.95, 14.31], [6.68, 6.82, 15.57], [4.46, 7.73, 16.87], [6.67, 5.9, 18.15], [4.46, 6.82, 19.43], [6.68, 7.72, 20.72], [4.45, 5.9, 21.99], [6.68, 6.83, 23.27], [11.14, 4.1, 2.6], [8.91, 3.17, 3.88], [11.14, 4.99, 5.16], [8.91, 4.09, 6.44], [11.14, 3.18, 7.73], [8.9, 5.01, 8.99], [11.11, 4.09, 10.29], [8.76, 3.25, 11.52], [11.1, 5.07, 12.94], [8.75, 3.25, 14.35], [11.11, 4.09, 15.58], [8.9, 5.0, 16.88], [11.14, 3.18, 18.14], [8.91, 4.08, 19.43], [11.14, 4.99, 20.72], [8.91, 3.17, 21.99], [11.14, 4.1, 23.27], [11.14, 6.83, 2.6], [8.91, 5.9, 3.88], [11.14, 7.72, 5.15], [8.9, 6.82, 6.42], [11.14, 5.9, 7.72], [8.91, 7.7, 8.94], [11.18, 6.78, 10.28], [8.9, 5.9, 11.56], [11.22, 7.71, 12.94], [8.89, 5.9, 14.31], [11.18, 6.78, 15.6], [8.91, 7.7, 16.93], [11.14, 5.9, 18.15], [8.9, 6.81, 19.45], [11.14, 7.72, 20.72], [8.91, 5.9, 21.99], [11.14, 6.83, 23.27], [1.72, 2.47, 12.94], [3.72, 1.57, 12.93]], "top_of_the_easiest_route_A": [[2.23, 0.47, 0.0], [0.0, 2.27, 1.36], [0.0, 2.27, 24.51], [6.68, 0.47, 0.0], [4.46, 2.27, 1.36], [4.46, 2.27, 24.51], [6.68, 3.2, 0.0], [4.46, 5.0, 1.36], [4.46, 5.0, 24.51], [6.68, 5.92, 0.0], [4.46, 7.73, 1.36], [4.46, 7.73, 24.51], [11.14, 3.2, 0.0], [8.91, 5.0, 1.36], [8.91, 5.0, 24.51], [11.14, 5.92, 0.0], [8.91, 7.73, 1.36], [8.91, 7.73, 24.51], [2.23, 1.34, 2.6], [0.01, 0.4, 3.88], [2.24, 2.2, 5.15], [0.01, 1.26, 6.44], [2.24, 0.34, 7.71], [0.02, 2.13, 8.99], [2.25, 1.2, 10.27], [0.03, 0.27, 11.53], [0.01, 1.0, 14.16], [2.25, 1.47, 15.55], [-0.08, 2.39, 16.86], [2.21, 0.57, 18.15], [-0.02, 1.45, 19.43], [2.22, 2.34, 20.72], [-0.01, 0.49, 21.98], [2.22, 1.4, 23.27], [6.69, 1.34, 2.6], [4.46, 0.4, 3.88], [6.69, 2.2, 5.15], [4.47, 1.26, 6.44], [6.7, 0.33, 7.71], [4.47, 2.13, 8.99], [6.7, 1.19, 10.27], [4.5, 0.26, 11.56], [6.7, 2.08, 12.82], [4.51, 0.68, 14.28], [6.67, 1.58, 15.55], [4.44, 2.42, 16.85], [6.66, 0.58, 18.16], [4.44, 1.46, 19.43], [6.67, 2.34, 20.71], [4.45, 0.49, 21.99], [6.68, 1.4, 23.27], [6.69, 4.07, 2.6], [4.46, 3.12, 3.88], [6.69, 4.92, 5.15], [4.47, 4.0, 6.44], [6.7, 3.06, 7.72], [4.47, 4.85, 9.0], [6.7, 3.93, 10.28], [4.47, 2.99, 11.56], [6.7, 4.81, 12.81], [4.48, 3.36, 14.25], [6.65, 4.3, 15.53], [4.43, 5.16, 16.81], [6.65, 3.31, 18.13], [4.44, 4.19, 19.41], [6.66, 5.07, 20.7], [4.45, 3.22, 21.99], [6.68, 4.12, 23.27], [6.69, 6.8, 2.6], [4.46, 5.85, 3.88], [6.69, 7.65, 5.15], [4.47, 6.72, 6.44], [6.7, 5.79, 7.71], [4.48, 7.58, 9.0], [6.71, 6.67, 10.26], [4.5, 5.73, 11.51], [6.85, 7.61, 12.81], [4.86, 6.69, 14.0], [6.78, 7.01, 15.61], [4.47, 7.9, 16.85], [6.67, 6.03, 18.15], [4.44, 6.91, 19.41], [6.67, 7.8, 20.71], [4.45, 5.95, 21.98], [6.68, 6.85, 23.27], [11.14, 4.07, 2.6], [8.92, 3.12, 3.88], [11.15, 4.93, 5.15], [8.92, 4.0, 6.44], [11.16, 3.06, 7.71], [8.93, 4.86, 8.99], [11.15, 3.92, 10.24], [8.91, 2.96, 11.53], [11.07, 4.74, 12.69], [8.81, 3.59, 14.18], [10.86, 4.0, 15.72], [8.86, 5.16, 16.89], [11.12, 3.27, 18.19], [8.89, 4.18, 19.43], [11.13, 5.07, 20.71], [8.9, 3.22, 21.98], [11.14, 4.13, 23.27], [11.14, 6.8, 2.6], [8.92, 5.85, 3.88], [11.15, 7.66, 5.15], [8.92, 6.72, 6.44], [11.16, 5.79, 7.71], [8.93, 7.58, 9.0], [11.16, 6.66, 10.27], [8.92, 5.71, 11.55], [11.16, 7.57, 12.85], [8.95, 6.18, 14.28], [11.14, 7.11, 15.66], [8.91, 7.9, 16.88], [11.12, 6.01, 18.15], [8.9, 6.92, 19.44], [11.13, 7.79, 20.7], [8.9, 5.95, 21.99], [11.14, 6.86, 23.27], [2.24, 2.08, 12.84], [3.26, 5.34, 14.6]]}, "notes_on_the_results": {"doubts": ["For S as an interstitial, or on a site beside an interstitial Mo atom, at the boundary: at its highest point along [1-10] the two sides have sheared by 0.4 Å, which one defect couldn't do to a wide boundary, so that barrier may depend on the cell's width."]}, "run_times": ["search for forms and paths on the learned potential PET-MAD, 21 runs (120 to 129 atoms): 3 to 1,442 s each on 8 vCPUs (AMD EPYC, Intel Xeon).", "search for forms and paths on the learned potential PET-MAD, 2 runs (119 to 121 atoms): 2,720 to 4,619 s each on 16 vCPUs (AMD EPYC, Intel Xeon).", "force constants on the learned potential PET-MAD, from which DFT's optimiser starts, 15 runs (120 to 121 atoms): 28 to 134 s each on 8 vCPUs (AMD EPYC, Intel Xeon).", "r²SCAN relaxations of forms, paths and saddles in the DFT code, 19 runs (120 to 121 atoms): 15 to 194 s each on one H100.", "r²SCAN single point, with a search for lower electronic states, in the DFT code, 12 runs (120 to 129 atoms): 33 to 56 s each on one H100.", "PBEsol stresses of the perfect crystal, for its lattice, in the DFT code (1 atoms): 5 s on 16 vCPUs (AMD EPYC).", "PBEsol single point, with a search for lower electronic states, in the DFT code, 9 runs (120 to 129 atoms): 19 to 25 s each on one H100.", "RPBE stresses of the perfect crystal, for its lattice, in the DFT code (1 atoms): 4 s on 16 vCPUs (AMD EPYC).", "RPBE single point, with a search for lower electronic states, in the DFT code, 9 runs (120 to 129 atoms): 16 to 28 s each on one H100.", "r²SCAN relaxations of forms, paths and saddles in the DFT code, 4 runs (121 to 129 atoms): 614 to 5,996 s each on 8 vCPUs (AMD EPYC, AMD EPYC 9755).", "r²SCAN single point, with a search for lower electronic states, in the DFT code (120 atoms): 39 s on one H200.", "PBEsol single point, with a search for lower electronic states, in the DFT code (120 atoms): 22 s on one H200.", "RPBE single point, with a search for lower electronic states, in the DFT code (120 atoms): 23 s on one H200.", "r²SCAN single point, with a search for lower electronic states, in the DFT code (128 atoms): 265 s on 16 vCPUs (AMD EPYC).", "PBEsol single point, with a search for lower electronic states, in the DFT code (128 atoms): 143 s on 16 vCPUs (AMD EPYC).", "RPBE single point, with a search for lower electronic states, in the DFT code (128 atoms): 108 s on 16 vCPUs (AMD EPYC)."]}